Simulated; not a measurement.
{"formula": "FrK2CoO2", "space_group": "I4/mmm", "property": "orbital make-up of the electronic states", "method": {"name": "r²SCAN, with Löwdin's projections of the states", "program": "our DFT code", "known_error": "In our tests on 61 crystals, our DFT code and VASP agreed within 0.05 eV on a centre and 1 point on a share nine times in ten, but another choice of orbitals often changes a share by 10 to 60% of itself, and typically moves a centre by 0.1 eV, or by 0.3 for an early metal's d and 0.7 for a metal's p."}, "notes": ["Our DFT code projects the states on free atoms' orbitals, made orthogonal by Löwdin's method, and our own script averages over energy, so counts and shares are approximate.", "A shell's centre is the mean energy of the middle 80% of its filled states, over all its element's atoms, and its marks are the means around their 10% and 90% points. Its count includes its share of the bonds, so a formally empty shell has one too.", "What a shell has below the lowest energy that is counted, as in the 2s bands of N, O and F, is left out, so its count can be short.", "Energies are from the valence-band top, and states are counted down to −12 eV, or −17 for K 3p. A shell may have gaps between its marks, so its centre is a mean and needn't be a level. Weight in a distant band can pull a mark far out, and the centre too.", "The shares of the highest filled and the lowest empty state are means over any states that are degenerate with them. Those within 0.3 eV can differ, since a flatter band nearby can outweigh that state.", "The values leave out spin–orbit coupling.", "The remaining notes are on the crystal's structure and ground state.", "Nearly all the compounds of Fr from which the hull is built are copies of like elements' compounds, so a missing competing phase is likelier than usual.", "r²SCAN can choose the wrong magnetic order, or give one to a crystal that really has none."], "caution": "Some of these results are doubtful; see the notes after them.", "structure": {"cell": {"a": 5.252, "c": 9.967}, "sites": [["Fr", "2a", 0, 0, 0], ["K", "4d", 0, 0.5, 0.25], ["Co", "2b", 0, 0, 0.5], ["O", "4e", 0, 0, 0.3249]], "relaxed_in": "r²SCAN", "starting_structure": "a guess, made by putting other elements into another crystal's structure, with its cell estimated from like compounds, by learned potentials and a fit to DFT's volumes"}, "values": {"filled_shells": {"K 3p": {"electrons_per_atom": 5.9, "centre_eV": -14.85, "lower_mark_eV": -15.0, "upper_mark_eV": -14.7}, "Co 3d": {"electrons_per_atom": 7.5, "centre_eV": -1.81, "lower_mark_eV": -4.9, "upper_mark_eV": -0.1}, "O 2p": {"electrons_per_atom": 5.2, "centre_eV": -3.55, "lower_mark_eV": -5.1, "upper_mark_eV": -2.1}}, "shares_within_0.3_eV_of_the_valence_band_top_percent": {"Co 3d": 94, "the rest": 6}, "shares_within_0.3_eV_of_the_conduction_band_bottom_percent": {"O 2p": 10, "Co 3d": 3, "the rest": 87}, "shares_of_the_highest_filled_state_percent": {"Co 3d": 97, "the rest": 3}, "shares_of_the_lowest_empty_state_percent": {"O 2p": 10, "Co 3d": 1, "the rest": 88}}, "ground_state": {"method": "r²SCAN", "program": "our DFT code", "energy_above_hull_meV_per_atom": 0, "magnetic_order": "antiferromagnetic"}, "notes_on_the_results": {"notes": ["The highest energy at which K 3p holds most of the states is −14.59 eV, and the next band begins 4.95 eV above that.", "The rest of the states lies in shells that aren't named, such as most elements' outer s, or in no orbital, as between the atoms. At the conduction-band bottom it is so large that the named shells are a poor description. Most metals' empty p shells aren't projected on, so their neighbours' counts and shares take in part of that weight.", "The remaining notes are on the crystal's structure and ground state.", "In rougher runs, whose k-points may differ, another magnetic order lies only 0.2 meV per Co above the one that is given, and has a gap in r²SCAN that is about 0.3 eV wider.", "Without a U, the gap in r²SCAN of a compound with moments on an open d shell can be several times too narrow."]}, "run_times": {"this_property": ["Our DFT code, r²SCAN single point with density of states (12 atoms, 6×6×6 k-mesh, 12×12×12 k-mesh for the density of states, spin-polarised): 58 s on 16 vCPUs (AMD EPYC)."]}}